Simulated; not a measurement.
{"formula": "LaAu2(SO4)4", "space_group": "C2/m", "property": "a calculation that gave no result", "of": {"calculation": "magnetocrystalline anisotropy", "settings": {"functional": "r2SCAN", "self-consistent": false}}, "method": {"name": "magnetocrystalline anisotropy, for the crystal as relaxed in r²SCAN", "program": "dft"}, "notes": ["The remaining notes are on the crystal's structure and ground state.", "r²SCAN can choose the wrong magnetic order, or give one to a crystal that really has none."], "caution": "The crystal's structure or ground state is in some doubt; see the notes after the results.", "structure": {"cell": {"a": 9.143, "b": 9.056, "c": 8.73, "beta": 108.98}, "sites": [["La", "2a", 0, 0, 0], ["Au", "2c", 0, 0, 0.5], ["Au", "2d", 0, 0.5, 0.5], ["S", "8j", 0.1683, 0.2519, 0.736], ["O", "8j", 0.0246, 0.3502, 0.675], ["O", "8j", 0.1397, 0.1632, 0.8626], ["O", "8j", 0.1795, 0.1589, 0.6001], ["O", "8j", 0.1934, 0.1572, 0.207]], "relaxed_in": "r²SCAN", "starting_structure": "a guess, made by putting other elements into another crystal's structure, and relaxing or resizing it with learned potentials"}, "ground_state": {"method": "r²SCAN", "program": "dft", "energy_above_hull_meV_per_atom": 3, "magnetic_order": "ferromagnetic", "kind_of_order_is_decided_in_this_method": false}, "notes_on_the_results": {"notes": ["The anisotropy is not settled, since second variation couldn't be solved, and self-consistent runs alone aren't made for an order of so low a symmetry. The finest k-mesh has 45 points, with a smearing of 0.05 eV.", "The remaining notes are on the crystal's structure and ground state.", "The magnetic order is undecided, since the lowest states are too close to rank with confidence.", "The gap depends on the order: in r²SCAN and on the same k-points, another state, with opposed spins and no net moment, has a gap that is 0.05 eV wider.", "Without a U, the gap in r²SCAN of a compound with moments on an open d shell can be several times too narrow."]}, "run_times": {"this_calculation": ["r²SCAN single point with force-theorem magnetic anisotropy, stopped by an error (23 atoms, 45 k-points, spin-polarised): 34 s on 16 vCPUs (AMD EPYC).", "r²SCAN single point (23 atoms, 45 k-points, spin-polarised): 17 s on 16 vCPUs (AMD EPYC).", "pymatgen, Ewald sums of magnetic dipoles: 1 s on 4 vCPUs (AMD EPYC).", "Together these used 14 vCPU-minutes."]}}